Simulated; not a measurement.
{"material": "amorphous Si₇₃Al₂₇ oxide", "family": "silicate, aluminate and oxynitride glasses", "design": {"Al": 27, "Mg": 0, "Sr": 0, "La": 0, "Y": 0, "Sc": 0, "Ta": 0, "Ti": 0, "nitrogen": 0}, "nominal_atomic_percent": {"Si": 25.48, "Al": 9.42, "O": 65.1}, "method": "One small cell of this glass, which a learned potential quenched from the melt. r²SCAN in the DFT code relaxed the atoms without spin, in a cell whose volume the potential had set, and HSE06 was run on the result. A gap lies between a cell's highest filled and lowest empty levels at Γ, so tail and defect states count. The formation energy is from the elements' crystals and O₂ and N₂ molecules, with no correction. The quench is many orders of magnitude faster than any real melt's, and the glass has no hydrogen or pores, so a deposited film may be denser or lighter. This composition may crystallise or unmix when it is really melted.", "check_against_measurements": "None of these values has been checked against measurements.", "atoms_in_the_cell": {"Al": 6, "O": 51, "Si": 21}, "shows_crystalline_order": false, "formation_energy_ev_per_atom": -2.922, "r2scan_gap_ev": 5.092, "hse06_gap_ev": 6.183, "relaxation": {"converged": true, "steps": 7, "energy_change_ev": -0.088, "largest_force_left_ev_per_angstrom": 0.047}, "structure_from_the_learned_potential": {"cubic_cell_side_angstrom": 10.464, "positions_angstrom": {"Al": [[2.943, 10.369, 3.94], [2.745, 7.644, 10.121], [9.171, 0.88, 1.033], [8.599, 10.449, 3.914], [2.414, 2.443, 1.942], [2.748, 2.794, 9.699]], "O": [[0.18, 10.417, 1.162], [5.285, 4.572, 10.122], [2.239, 3.278, 5.859], [8.839, 0.253, 5.561], [7.565, 0.186, 0.888], [9.122, 2.104, 7.533], [1.485, 9.438, 4.287], [9.232, 2.068, 10.234], [4.827, 7.905, 6.144], [0.995, 2.851, 2.793], [5.794, 7.332, 3.684], [9.205, 7.748, 10.169], [9.171, 1.353, 2.892], [3.194, 3.671, 0.837], [8.116, 6.371, 3.176], [7.165, 1.062, 8.899], [4.785, 3.144, 6.274], [7.179, 6.255, 9.553], [2.509, 0.019, 8.691], [5.9, 5.17, 7.573], [0.401, 7.281, 5.438], [0.211, 9.171, 8.418], [0.618, 5.02, 6.709], [7.552, 3.698, 8.982], [4.672, 10.102, 7.524], [0.73, 0.609, 6.765], [4.05, 2.078, 8.831], [7.893, 9.022, 3.402], [8.784, 5.536, 5.527], [6.783, 4.217, 4.046], [2.32, 8.822, 6.694], [2.458, 9.15, 0.569], [3.787, 7.9, 8.717], [4.31, 9.346, 3.898], [10.185, 2.372, 5.113], [5.052, 0.065, 10.096], [2.975, 7.246, 4.57], [4.786, 5.389, 5.057], [9.607, 6.896, 7.712], [1.742, 3.572, 8.568], [2.042, 1.567, 0.327], [6.993, 7.697, 1.282], [4.07, 3.195, 3.776], [3.479, 6.36, 0.563], [6.98, 8.908, 9.432], [3.356, 1.056, 5.135], [3.285, 5.211, 7.204], [4.98, 5.024, 2.27], [1.217, 7.048, 9.505], [2.581, 0.669, 2.397], [9.232, 4.023, 3.354]], "Si": [[8.292, 2.248, 8.933], [1.728, 8.12, 5.143], [8.21, 5.045, 4.068], [10.045, 6.17, 6.342], [6.7, 10.413, 10.002], [4.243, 5.004, 0.826], [4.039, 8.611, 7.339], [9.798, 1.328, 6.297], [6.485, 4.901, 9.068], [1.95, 4.254, 7.139], [4.526, 7.896, 4.516], [10.311, 7.66, 8.984], [1.388, 9.95, 7.676], [3.59, 2.6, 5.291], [4.72, 4.762, 6.577], [1.764, 0.038, 1.014], [4.125, 0.489, 8.809], [7.182, 7.665, 2.888], [10.07, 2.677, 3.547], [7.583, 7.64, 10.242], [5.188, 4.463, 3.763]]}}, "structure_relaxed_by_dft": {"cubic_cell_side_angstrom": 10.464, "positions_angstrom": {"Al": [[2.936, 10.393, 3.918], [2.739, 7.616, 10.09], [9.157, 0.836, 1.032], [8.637, 10.41, 3.95], [2.359, 2.413, 1.893], [2.689, 2.765, 9.67]], "O": [[0.16, 10.373, 1.193], [5.298, 4.56, 10.161], [2.255, 3.326, 5.852], [8.868, 0.227, 5.596], [7.563, 0.133, 0.866], [9.127, 2.104, 7.551], [1.476, 9.461, 4.264], [9.237, 2.031, 10.247], [4.866, 7.953, 6.131], [0.972, 2.816, 2.793], [5.79, 7.351, 3.67], [9.214, 7.788, 10.147], [9.154, 1.327, 2.913], [3.178, 3.637, 0.825], [8.139, 6.393, 3.17], [7.177, 1.032, 8.899], [4.773, 3.119, 6.321], [7.217, 6.224, 9.577], [2.522, 0.041, 8.685], [5.918, 5.142, 7.606], [0.407, 7.332, 5.44], [0.223, 9.173, 8.388], [0.654, 5.081, 6.702], [7.545, 3.658, 9.021], [4.672, 10.144, 7.488], [0.749, 0.649, 6.778], [4.043, 2.094, 8.845], [7.883, 9.025, 3.41], [8.826, 5.539, 5.503], [6.786, 4.265, 4.052], [2.348, 8.863, 6.673], [2.439, 9.126, 0.54], [3.803, 7.92, 8.699], [4.331, 9.404, 3.898], [10.165, 2.383, 5.128], [5.051, 0.059, 10.072], [2.994, 7.298, 4.562], [4.769, 5.36, 5.107], [9.584, 6.911, 7.702], [1.683, 3.553, 8.55], [1.955, 1.554, 0.297], [7.01, 7.698, 1.278], [4.135, 3.174, 3.821], [3.46, 6.33, 0.555], [6.948, 8.874, 9.418], [3.288, 1.079, 5.13], [3.31, 5.183, 7.292], [4.936, 5.03, 2.304], [1.217, 7.028, 9.453], [2.588, 0.665, 2.349], [9.217, 4.017, 3.333]], "Si": [[8.294, 2.221, 8.955], [1.744, 8.155, 5.131], [8.222, 5.061, 4.058], [10.06, 6.206, 6.332], [6.691, 10.38, 9.983], [4.227, 4.986, 0.84], [4.061, 8.645, 7.33], [9.807, 1.334, 6.317], [6.497, 4.876, 9.103], [1.952, 4.271, 7.147], [4.541, 7.956, 4.515], [10.316, 7.666, 8.963], [1.406, 9.964, 7.666], [3.595, 2.602, 5.312], [4.723, 4.735, 6.629], [1.742, 0.009, 0.989], [4.137, 0.508, 8.79], [7.186, 7.668, 2.877], [10.048, 2.664, 3.552], [7.599, 7.636, 10.231], [5.187, 4.477, 3.794]]}}, "run_times": ["a learned potential's quench at 7 K/ps in LAMMPS, 4 melts to a run, 4 runs (401 atoms): 2,966 to 3,001 s each on 4 vCPUs (AMD EPYC).", "a learned potential's quench of 6 small cells in LAMMPS (80 atoms): 197 s on 4 vCPUs (Intel Xeon).", "r²SCAN relaxation, 6 runs (78 to 83 atoms): 14 to 41 s each on 16 vCPUs (AMD EPYC, Intel Xeon).", "r²SCAN single point, 6 runs (78 to 83 atoms): 5 to 10 s each on 16 vCPUs (AMD EPYC).", "HSE06 single point, 6 runs (78 to 83 atoms): 11 to 22 s each on 16 vCPUs (AMD EPYC, Intel Xeon)."]}